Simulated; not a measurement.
{"series": "Competing phases: Ruddlesden–Popper Caₙ₊₁SnₙO₃ₙ₊₁, stress-free", "what_changes": "n", "about": "These values are gathered from the members' own records, and the series may have further members that aren't given here. A pair of members is compared in the methods that have both. The methods disagree on it if two put it in opposite orders, each by more than any stated margin, and it's otherwise too close to tell if one is within that margin. Signs are counted likewise. A percentage is null where the mean size is within the margin. Agreement between methods doesn't show that they're right.", "quantities": [{"quantity": "its energy over the compounds into which it could split, in meV per formula unit", "methods_and_checks": ["DFT in VASP at 0 K, in small ordered cells, from structures that the learned potential PET-MAD proposed. Each functional has its own relaxations, but for HSE06, which is on the r²SCAN+rVV10 structures. For such cells it has no check against measurements."], "members": [{"member": "1", "r²SCAN+rVV10": 168.9, "PBEsol": 75.2, "LDA": 153.0, "HSE06": 50.6}, {"member": "2", "r²SCAN+rVV10": 164.1, "PBEsol": 73.6, "LDA": 149.7, "HSE06": 50.0}, {"member": "3", "note": "It has no value, as its own record explains."}, {"member": "4", "r²SCAN+rVV10": 169.1, "PBEsol": 79.7, "LDA": 154.9, "HSE06": 62.3}], "agreement": {"margin": 1.5, "all methods": {"on_each_member's_sign": {"agree": 3, "disagree": 0}, "on_each_pair's_order": {"agree": 1, "disagree": 0, "too_close_to_tell": 2}}, "PBEsol against r²SCAN+rVV10": {"on_each_member's_sign": {"agree": 3, "disagree": 0}, "on_each_pair's_order": {"agree": 2, "disagree": 0, "too_close_to_tell": 1}, "mean_difference": -91.2, "mean_absolute_difference_as_percent_of_the_mean_size": 54.5, "mean_absolute_difference_in_changes_between_members_as_percent_of_their_mean_size": 86.0}, "LDA against r²SCAN+rVV10": {"on_each_member's_sign": {"agree": 3, "disagree": 0}, "on_each_pair's_order": {"agree": 2, "disagree": 0, "too_close_to_tell": 1}, "mean_difference": -14.8, "mean_absolute_difference_as_percent_of_the_mean_size": 8.9, "mean_absolute_difference_in_changes_between_members_as_percent_of_their_mean_size": 34.0}, "HSE06 against r²SCAN+rVV10": {"on_each_member's_sign": {"agree": 3, "disagree": 0}, "on_each_pair's_order": {"agree": 1, "disagree": 0, "too_close_to_tell": 2}, "mean_difference": -113.0, "mean_absolute_difference_as_percent_of_the_mean_size": 67.6, "mean_absolute_difference_in_changes_between_members_as_percent_of_their_mean_size": 230.0}}}]}